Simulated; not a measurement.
{"capacitor": "A film of wurtzite AlN (0001), 8 cation planes thick, at the polar bulk's lattice, between IrAl(110) electrodes, polarised upwards, with one N vacancy in the outermost layer at the bottom face", "model": "It's a periodic stack at 0 K, which starts as one domain with abrupt, coherent interfaces, though the search may move their outermost anions. One slab of the electrode joins the film's top to the next image's bottom, which shorts the capacitor. The cell's area is 83.3 Å², each plane has 10 of the film's cations, and the electrodes are strained onto it. Unless a change is named, the film starts stoichiometric, in whole bilayers. Polarisation is counted from the flat, layered form's, so it points to the metal-polar face.", "method": "Plane-wave PAW DFT in VASP 6.6.1 at 520 eV, with 2 irreducible k-points, Gaussian smearing of 0.15 eV and no spin. For each face the learned potential PET-MAD proposed structures, from a basin-hopping search of the registry and the outermost atoms' places, at one orientation of the electrode. The whole stack's atoms and its third cell vector were then relaxed in r²SCAN+rVV10, with PET-MAD proposing the steps. Every other method is a single point on that structure. In that relaxed stack PET-MAD tried 10 anions to take. After three DFT steps its best starts had 0.20 eV, 0.00 eV, 0.21 eV (from the unrelaxed site) and 0.01 eV over the one that was relaxed in r²SCAN+rVV10, as a neutral cell. The defect repeats every 83 Å² (1.2×10¹⁴ cm⁻²), with its nearest image 5.4 Å away. A defect can trade electrons with the electrodes, and a charged one is then a sheet of charge, which can cost more than a dilute one would. The N goes to N₂ at 0 K, with no zero-point energy or correction of the molecule's binding. Where atoms took each other's sites, the defect is given where it ended. The emptied site is carried with the cation planes beside it. The bands' shifts are those of the electrostatic potential at the cations. A barrier is the distance from the Fermi level to the film's band edge, extrapolated to its outermost cations along the straight line of the electrostatic potential at its middle's atoms, whose slope is the field. In a polar (001) fluorite that line is fitted with a tail from each face, which falls to 31% a plane, so its field is the one that the middle would have without the faces' distortions. r²SCAN+rVV10's edges are those of a crystal that repeats the film's middle, on a Γ-centred mesh and without spin–orbit coupling. A layer's offset is null where it lacks a fifth or more of the bulk's anions.", "known_errors": "These energies have no measured values to be checked against. Faces of nearly the same energy can have very different barriers, and the search can miss a lower one. Between HfO₂, Hf₀.₅Zr₀.₅O₂ and ZrO₂ on one electrode, beyond the usual shift between those films, 30% of the barriers differed by over 0.25 eV (14% of their mean), and the worst by 2.5 eV, which can reverse the change on switching. So such a difference may come from the face that was found, and not from the film or electrode.", "numerical_checks": "The relaxation took 9 DFT points, and left a largest force of 0.015 eV/Å. A single point with spin ended with no moment over 0.05 µB.", "doubts": ["The electrode is strained by up to 5.8%.", "Some of these results are doubtful; see the notes after them."], "the_film's_bulk": {"lattice": "stress-free", "atoms_in_its_cell": 4, "that_cell's_r²SCAN+rVV10_edges_A": [3.101, 3.101, 4.968], "angles_deg": [90.0, 90.0, 120.0], "gaps_eV": {"r²SCAN+rVV10": 4.93, "PBEsol": 4.22, "LDA": 4.32, "RPBE": 4.34, "TASK": 6.01, "HSE06": 5.67}, "the_polar_phase's_r²SCAN+rVV10_polarisation_across_the_film_uC_per_cm2": 135.2, "its_PBEsol_optical_permittivity": 4.7}, "the_electrodes": {"crystal": "CsCl-type IrAl", "face": "IrAl(110)", "r²SCAN+rVV10_bulk_a_b_c_A": [2.99, 2.99, 2.99], "principal_strains_to_fit_the_film_percent": [5.8, 3.7], "atomic_planes": 5, "atoms_in_its_first_plane": {"Al": 6, "Ir": 6}}, "energy_to_make_it_eV": {"r²SCAN+rVV10": 2.39, "PBEsol": 2.04, "LDA": 2.32, "RPBE": 1.74, "the_methods_agree_in_sign": "yes", "PBEsol_on_a_finer_k-mesh": 1.96}, "without_the_defect": {"outcome": "It stays polar, with 100% of the bulk's polarisation across its middle.", "r²SCAN+rVV10_barriers_at_the_bottom_and_top_eV": {"for_electrons": [3.07, 3.11], "for_holes": [1.86, 1.82]}, "r²SCAN+rVV10_upward_field_MV_per_cm": 0.2}, "r²SCAN+rVV10_surroundings": {"the_emptied_site": {"height_above_the_bottom_cation_plane_A": -0.48, "its_nearest_atoms_before_A": "Al 1.84; Al 1.85; Al 1.88; Ir 2.20; N 3.00", "and_after_A": "Ir 1.48; Al 1.73; Al 1.84; Al 1.87; N 2.90; N 2.90; Al 2.96; N 2.96"}, "electrons_that_the_electrode's_own_atoms_gain_at_the_bottom_and_top_by_Bader": [2.01, -0.06], "cation_planes_from_the_bottom": {"height_A": [0.0, 2.49, 4.97, 7.46, 9.94, 12.42, 14.91, 17.43], "cations'_offset_above_their_layer's_anions_A": [0.53, 0.59, 0.59, 0.59, 0.59, 0.59, 0.59, 0.62], "that_offset_in_the_bulk_A": [0.59, 0.59, 0.59, 0.59, 0.59, 0.59, 0.59, 0.59], "states_at_the_Fermi_level_per_eV_and_cation": [0.0055, 0.00059, 5.8e-05, 1.1e-05, 3.7e-05, 0.00028, 0.0038, 0.014], "cations'_mean_Bader_charge_e": [2.36, 2.4, 2.4, 2.4, 2.4, 2.4, 2.4, 2.27], "that_offset_without_the_defect_A": [0.57, 0.59, 0.59, 0.59, 0.59, 0.59, 0.59, 0.62], "the_defect's_shift_of_the_bands_against_the_Fermi_level_eV": [-0.02, -0.02, -0.01, -0.01, 0.0, 0.0, 0.01, 0.02]}}, "r²SCAN+rVV10_structure": {"formula": "Al110N79Ir30", "cell_A": [[0.0, 5.371, 0.0], [-15.503, 0.0, 0.0], [1.678, 1.685, 30.644]], "only_these_atoms_are_printed": "those within 4.5 Å of the defect", "the_emptied_site_x_y_z_A": [-13.94, 0.73, -0.48], "atoms_x_y_z_A": "Ir -14.64 5.16 -4.58; Al -12.20 0.76 -4.52; Al -14.58 2.39 -4.47; Al -10.76 2.40 -2.73; Ir -10.89 5.33 -2.63; Ir -0.15 3.50 -2.56; Al -13.12 3.77 -2.37; Al -0.88 0.84 -2.30; Ir -13.98 0.66 -1.95; N -12.37 3.32 -0.63; N -10.80 0.71 -0.57; N -1.57 0.71 -0.51; N -0.05 3.33 -0.42; Al -12.39 5.18 -0.13; Al -13.97 2.41 -0.07; Al -15.49 5.15 -0.04; Al -10.82 2.49 0.04; Al -1.58 2.48 0.09; N -12.42 5.18 1.81; N -13.94 2.46 1.85; N -15.49 5.18 1.87; N -10.85 2.50 1.91; N -1.58 2.49 1.96; Al -12.42 3.39 2.45; Al -15.50 3.38 2.45; Al -13.95 0.69 2.47; Al -10.87 0.70 2.47; Al -1.56 0.69 2.48"}, "notes_on_the_results": {"doubts": ["In this stack, the bottom electrode's plane 1, counted from the film, rearranged, with atoms 0.5 Å (rms) from its crystal's sites.", "In the capacitor that it's compared with, a finer k-mesh moves PBEsol's barriers by up to 0.042 eV (1.0% of its gap), and the voltage across the film from 0.012 to -0.050 V.", "At one face or both, the electrode's atoms moved by a median of up to 0.4 Å against the film, so the energy includes its sliding or rearranging."]}, "run_times": ["r²SCAN+rVV10 relaxation of the film's bulk crystal in VASP (4 atoms): 126 s on 32 vCPUs (AMD EPYC).", "r²SCAN+rVV10, PBEsol, LDA, RPBE, TASK band edges of the film's bulk crystal in VASP (4 atoms): 22 s on 32 vCPUs (AMD EPYC).", "HSE06 band edges of the film's bulk crystal in VASP (4 atoms): 49 s on 32 vCPUs (AMD EPYC).", "r²SCAN+rVV10 Berry phases and PBEsol optical permittivity of the film's bulk crystal in VASP (4 atoms): 206 s on 32 vCPUs (Intel Xeon).", "r²SCAN+rVV10 relaxation of an electrode's bulk crystal in VASP (2 atoms): 121 s on 16 vCPUs (AMD EPYC).", "r²SCAN+rVV10 relaxation and single points of a molecule in VASP (2 atoms): 178 s on 16 vCPUs (AMD EPYC).", "search for an interface's structure with the learned potential PET-MAD, 2 runs (140 atoms): 453 to 900 s each on 32 vCPUs (AMD EPYC).", "first relaxation of a capacitor with the learned potential PET-MAD (220 atoms): 25 s on 8 vCPUs (AMD EPYC).", "r²SCAN+rVV10 relaxation of a capacitor in VASP, with steps from PET-MAD, 6 runs (219 to 220 atoms): 2,685 to 4,299 s each on 32 vCPUs (AMD EPYC, Intel Xeon).", "search for a defect's site with the learned potential PET-MAD, 2 runs (220 atoms): 81 to 110 s each on 32 vCPUs (AMD EPYC).", "r²SCAN+rVV10 single point of a capacitor in VASP, with Bader charges by critic2, 2 runs (219 to 220 atoms): 1,002 to 1,380 s each on 32 vCPUs (AMD EPYC).", "PBEsol, LDA, RPBE single points of a capacitor in VASP, 2 runs (219 to 220 atoms): 1,006 to 1,097 s each on 32 vCPUs (AMD EPYC).", "PBEsol single point of a capacitor in VASP, 2 runs (219 to 220 atoms): 613 to 616 s each on 32 vCPUs (Intel Xeon).", "r²SCAN+rVV10 single point of a capacitor with spin in VASP, 2 runs (219 to 220 atoms): 1,271 to 1,517 s each on 32 vCPUs (Intel Xeon).", "TASK single point of a capacitor in VASP (220 atoms): 946 s on 32 vCPUs (AMD EPYC).", "r²SCAN+rVV10 band edges and Berry phase of a crystal that repeats the film's middle in VASP (4 atoms): 39 s on 32 vCPUs (Intel Xeon)."]}